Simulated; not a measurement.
{"formula": "EuGdSe2", "space_group": "R-3m", "property": "plasma frequency and Fermi velocity", "method": {"name": "r²SCAN+rVV10", "program": "The DFT code and BoltzTraP2 26.3.1", "known_error": "In our tests on 28 metals, its plasma frequencies missed the measured ones by 13% in the median and were mostly too high, most of all in the magnets Fe and FeSn, at 1.7 and 2.6 times the measured."}, "notes": ["BoltzTraP2 interpolated the bands from 512 irreducible k-points. The sums over the Fermi surface are at 300 K, without spin–orbit coupling. The plasma frequency is Drude's, unscreened. All electrons are taken to have one mean free path λ, which isn't calculated. Correlations that make electrons heavier are left out.", "These are the figures of the magnetic order that is given, and can change much with that order.", "The remaining notes are on the crystal's structure and ground state.", "r²SCAN puts Eu's filled 4f levels too high, which narrows the gap of a compound of divalent Eu or closes it, and its volume can be 5% too small."], "caution": "The crystal's structure or ground state is in some doubt; see the notes after the results.", "values": {"plasma_frequency_eV": 3.97, "rms_fermi_velocity_1e5_m_per_s": 6.17, "resistivity_times_mean_free_path_1e-16_ohm_m2": 20.0, "lowest_plasma_frequency_eV": 3.34, "highest_plasma_frequency_eV": 4.26, "resistivity_times_mean_free_path_along_best_axis_1e-16_ohm_m2": 17.8, "resistivity_times_mean_free_path_along_worst_axis_1e-16_ohm_m2": 26.6, "spin_polarisation_of_current_percent": 17}, "structure": {"cell": {"a": 4.159, "c": 20.696}, "sites": [["Eu", "3a", 0, 0, 0], ["Gd", "3b", 0, 0, 0.5], ["Se", "6c", 0, 0, 0.2467]], "relaxed_in": "r²SCAN+rVV10", "starting_structure": "a guess, made by putting other elements into another crystal's structure, and relaxing or resizing it with learned potentials"}, "ground_state": {"method": "r²SCAN+rVV10", "program": "dft", "energy_above_hull_meV_per_atom": 1, "magnetic_order": "ferrimagnetic", "kind_of_order_is_decided_in_this_method": false}, "notes_on_the_results": {"notes": ["The plasma frequency is 4.26 eV in the ab plane and 3.34 along c, with a root mean square of 3.97.", "The resistivity times λ is 17.8 × 10⁻¹⁶ Ω m² in the ab plane and 26.6 along c, with a harmonic mean of 20.0.", "The mean plasma frequency is 3.04 eV for the majority spin and 2.56 eV for the minority spin, which add in squares. In these sums the two spins have 0.18 and 0.23 states per eV and atom, with root-mean-square velocities of 7.03 and 5.36 × 10⁵ m/s. With one relaxation time, the current's spin polarisation is 17%, in favour of the majority spin.", "The remaining notes are on the crystal's structure and ground state.", "The magnetic order is undecided, since the lowest states are too close to rank with confidence.", "r²SCAN+rVV10 can choose the wrong magnetic order in a metal."]}, "run_times": {"this_property": ["r²SCAN+rVV10 single point with band energies, 5 runs (4 atoms, 2,048 k-points, spin-polarised): from 8 s to 28 s (both of those: bands at 320 k-points) on 16 vCPUs, summing to 92 s.", "BoltzTraP2, band interpolation and Boltzmann transport, 3 runs (4 atoms, 7 bands): from 10 s (98 irreducible k-points) to 16 s (512 irreducible k-points) on 4 vCPUs (AMD EPYC), summing to 38 s.", "Together these used 27 vCPU-minutes."]}}